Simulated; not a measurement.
{"formula": "Y3Ga5TiO14", "space_group": "P321", "property": "elastic stiffness", "method": {"name": "r²SCAN, from the stresses under strains of about 1% with the atoms relaxed, at 0 K", "program": "dft", "known_error": "In our tests of r²SCAN on semiconductors and insulators without moments, the bulk modulus was typically 6% from the measured one (167 crystals), and the shear modulus 4%, mostly too high (57)."}, "notes": ["The constants are the independent ones, in Voigt's notation, with x along a and y in the plane of a and b.", "The first three moduli are a polycrystal's, as Hill's means of Reuss's and Voigt's bounds, and they give the sound speeds and the Debye temperature. The hydrostatic bulk modulus is a single crystal's, in the limit of zero pressure. The minimum conductivity is Cahill's estimate of what vibrations alone would carry in the same solid fully disordered, at high temperature, and isn't the crystal's.", "An elastically stable crystal can still have unstable vibrations.", "The remaining notes are on the crystal's structure and ground state.", "In a wide-gap oxide of Ti, V, Nb, Ta, Mo or W, the gap in r²SCAN is typically 0 to 15% below the measured edge of absorption, by our tests."], "structure": {"cell": {"a": 7.952, "c": 5.037}, "sites": [["Y", "3e", 0.422, 0, 0], ["Ga", "2d", "1/3", "2/3", 0.4629], ["Ga", "3f", 0.76, 0, 0.5], ["Ti", "1a", 0, 0, 0], ["O", "2d", "1/3", "2/3", 0.8203], ["O", "6g", 0.0664, 0.2206, 0.76], ["O", "6g", 0.1334, 0.674, 0.2875]], "relaxed_in": "r²SCAN", "starting_structure": "a guess, made by putting other elements into a known structure and scaling its cell"}, "values": {"bulk_modulus_GPa": 156, "shear_modulus_GPa": 40.6, "young_modulus_GPa": 112, "poisson_ratio": 0.38, "elastically_stable": true, "elastic_constants_GPa": {"C11": 202, "C12": 132, "C13": 108, "C33": 318, "C44": 33.4, "C14": -10.1}, "density_g_per_cm3": 5.34, "hydrostatic_bulk_modulus_GPa": 154, "bulk_modulus_bounds_GPa": [154, 158], "shear_modulus_bounds_GPa": [35.9, 45.3], "universal_anisotropy_index": 1.3, "bulk_over_shear_modulus": 3.84, "young_moduli_along_x_y_z_GPa": [103, 103, 248], "linear_compressibilities_along_x_y_z_per_TPa": [2.53, 2.53, 1.41], "longitudinal_sound_speed_km_per_s": 6.27, "transverse_sound_speed_km_per_s": 2.76, "mean_sound_speed_km_per_s": 3.11, "debye_temperature_K": 405, "minimum_lattice_thermal_conductivity_W_per_m_K": 1.3}, "ground_state": {"method": "r²SCAN", "program": "dft", "energy_above_hull_meV_per_atom": 54, "magnetic_order": "none"}, "run_times": {"this_property": ["r²SCAN relaxation in a fixed cell for the elastic constants, 5 runs (23 atoms, 72 k-points): from 8 s (2 steps) to 35 s (6 steps) on 16 vCPUs (AMD EPYC), summing to 2.2 min."]}}